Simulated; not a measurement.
{"title": "Ar dissolved in C49 TiSi₂, between its sites and at its vacancies", "series": ["Ar in silicides, at vacancies", "Ar in silicides, between the sites", "Light impurities in C49 TiSi₂, at Si vacancies", "Light impurities in C49 TiSi₂, at Ti vacancies", "Light impurities in C49 TiSi₂, between the sites"], "method": "Plane-wave PAW DFT in VASP 6.6.1, in a neutral periodic cell of the ideal crystal, of fixed size, with no spin–orbit coupling. The supercells have no spin, though PBEsol tested the guest's main structures for a moment. The learned potentials PET-OMat-S 1.0 and PET-MAD-S 1.6 proposed structures and shaped the optimiser's steps, and give none of the values. r²SCAN relaxed them with quicker settings: a coarse 2×2×2 k-mesh, a smearing of 0.2 eV, a cutoff of 400 eV, and softer PAW datasets, some with fewer semicore shells. Those also gave the guest's force constants, by central differences with the host held still. Its final energies are single points at 500 eV, with the recommended or harder datasets, on a 5×5×5 mesh in the coarse mesh's density (Harris's energy), extrapolated from a smearing of 0.1 eV to none. For those each structure was given any symmetry that it had within 0.1 Å, and stretched to those datasets' lattice, which was relaxed at 800 eV. r²SCAN+rVV10, PBEsol and RPBE gave single points at those structures on the coarse mesh, stretched to each one's own lattice (for r²SCAN+rVV10 only to first order, by the pressure), and take r²SCAN's correction for the mesh and its force constants. Each relaxed its own gases and elements.", "search": "Each potential relaxed the guest from starts all over the crystal and within 2.8 Å of each vacancy, and shook the lowest forms. Forms with a neighbour of another element in the vacancy, and the guest at that neighbour's site, were also sought. r²SCAN screened the unlike low ones by single points, and relaxed the likeliest. A lower form can be missed, and the guest meets no other defect or guest. Twenty random cases were searched again, harder and from another seed but with the same potentials. They gave no lower interstitial, and one trap that was 0.04 eV lower. ", "definitions": "A solution energy is that of putting one guest atom in the crystal, in the lowest form found, and is positive where that costs energy. It's static unless it has the zero-point energies, of the guest and the gas alone. At a vacancy the guest may take the empty site or lie beside it, and the removed atom joins its own pure element (diamond-cubic Si; hexagonal close-packed Ti), so those energies are lower in a crystal that is poor in that element, and the sites are not for one equilibrium. A binding energy is that gained when an interstitial guest meets a vacancy that is already there. A solubility is the guests per host atom in equilibrium with 1 bar of each named gas, for an ideal gas and guests that don't meet. Above about −2 it only says how far the guest's activity must fall for the solution to be dilute, and any compound that the guest forms with the host would cap it. Values at a temperature count the guest's own harmonic vibrations and its equivalent places, but not the host's vibrations, expansion, melting or changes of phase, which can be worth a decade or two. A relaxation volume is the defect's swelling of the crystal at a fixed shape: the rise in the cell's pressure times its volume, over the bulk modulus for an even scaling of the perfect crystal. A free crystal's can differ much where the crystal is anisotropic or its atoms shift under pressure, and a small one even in sign. The strain energy is roughly what the even swelling would release, and hasn't been taken off.", "known_errors": "We found no sound measurement for this sort of guest and host, so these values are unchecked. In tests, a still finer mesh moved solution and binding energies by up to 0.07 eV (6%) in eight cases, harder datasets at 600 eV by up to 0.04 eV (1%) in six, and a self-consistent density moved five solution energies by up to 0.03 eV (1%). Seventeen metals' vacancies were within 3% of a second program's. The fine mesh's own correction can be 0.6 eV (20 to 60%), so the other methods, which borrow it, aren't wholly independent. The cell's size wasn't tested. Relaxation volumes come from the coarse mesh, and were up to 12% off for five interstitials, and probably about 20% for copper's vacancy, though one doubtful test gave 50%.", "doubts": ["Some of these results are doubtful; see the notes after them."], "host": {"name": "C49 TiSi₂", "structure": "ZrSi₂ type (C49)", "space_group": "Cmcm (63)", "r²SCAN lattice constants, Å": [3.53, 13.537, 3.567], "r²SCAN bulk modulus, under a uniform stretch with no relaxation, GPa": 145, "supercell": "120 sites, about 13 Å or more from their images", "formation energy, eV per atom": {"r²SCAN": -0.54, "r²SCAN+rVV10": -0.57, "PBEsol": -0.67, "RPBE": -0.52}, "r²SCAN mean Bader charges, e": {"Ti": 1.23, "Si": -0.61}}, "forms": {"as an interstitial": {"solution energy, eV": {"from Ar gas": {"static": {"r²SCAN": 10.79, "r²SCAN+rVV10": 10.72, "PBEsol": 10.58, "RPBE": 10.68}, "with zero-point energies": {"r²SCAN": 10.84, "r²SCAN+rVV10": 10.77, "PBEsol": 10.63, "RPBE": 10.73}}}, "agreement": "r²SCAN, r²SCAN+rVV10, PBEsol and RPBE put the static solution energy from Ar gas from 10.58 to 10.79 eV, a spread of 2% of r²SCAN's value.", "log₁₀ of the solubility in this form": {"under Ar": {"100 °C": {"r²SCAN": -153.2, "r²SCAN+rVV10": -152.3, "PBEsol": -150.4, "RPBE": -151.7}, "400 °C": {"r²SCAN": -88.0, "r²SCAN+rVV10": -87.6, "PBEsol": -86.5, "RPBE": -87.2}, "800 °C": {"r²SCAN": -57.8, "r²SCAN+rVV10": -57.5, "PBEsol": -56.8, "RPBE": -57.2}}}, "r²SCAN's lowest form": {"form": "The guest lies 0.77 Å from the nearest site, which is one of Si. Site with no atom of its own within 0.7 Å: Si (0.8 Å from the guest). An atom of Si (2.5 Å from the guest) lies off the sites, or shares one.", "guest's nearest atoms' distances, Å": {"Ti": [2.3, 2.43], "Si": [2.54, 2.71, 2.71, 2.73, 2.73, 2.96, 2.96]}, "guest's Bader charge, e": -0.3, "guest's Bader volume, Å³": 14.4, "quanta of the guest's vibrations, meV": [26, 31, 47], "relaxation volume, Å³": 32.4, "strain energy of the fixed cell, eV": 0.28, "atoms around the guest (x y z from it, Å)": "Ti 0.00 -1.38 1.85; Ti 0.00 -1.24 -2.09; Si 0.00 1.65 -1.94; Si -1.89 0.83 1.75; Si 1.89 0.83 1.75; Si -1.82 -2.03 -0.15; Si 1.82 -2.03 -0.15; Si -2.05 0.73 -2.01; Si 2.05 0.73 -2.01; Ti 1.77 2.79 -0.24; Ti -1.77 2.79 -0.24; Si 0.00 0.78 3.37"}, "other low forms": [{"static energy over that form, eV": {"r²SCAN": 0.09, "r²SCAN+rVV10": 0.1, "PBEsol": 0.14, "RPBE": 0.07}, "in r²SCAN": {"form": "The guest is on a site of Si, 0.69 Å from its centre. An atom of Si (2.5 Å from the guest) lies off the sites, or shares one.", "guest's nearest atoms' distances, Å": {"Ti": [2.3, 2.48], "Si": [2.51, 2.68, 2.68, 2.77, 2.77, 2.97, 2.97]}, "guest's Bader charge, e": -0.3, "guest's Bader volume, Å³": 14.4, "quanta of the guest's vibrations, meV": [26, 27, 46], "relaxation volume, Å³": 33.1, "strain energy of the fixed cell, eV": 0.29, "atoms around the guest (x y z from it, Å)": "Ti 1.76 -1.48 0.00; Ti -2.13 -1.28 0.00; Si -1.99 1.54 0.00; Si 1.70 0.71 1.94; Si 1.70 0.71 -1.94; Si -0.21 -2.08 -1.82; Si -0.21 -2.08 1.82; Si -2.04 0.63 2.06; Si -2.04 0.63 -2.06; Ti -0.28 2.70 1.80; Ti -0.28 2.70 -1.80; Si 3.28 0.67 0.00"}}]}, "at the Si vacancy": {"site": "Si has 2 kinds of site, and its lowest vacancy found is on the Wyckoff site 4c alone, and on another site 4c with the guest, so the binding energy includes that move.", "lone vacancy's formation energy, eV": {"r²SCAN": 0.69, "r²SCAN+rVV10": 0.8, "PBEsol": 1.13, "RPBE": 0.7}, "solution energy, with the making of the vacancy, eV": {"from Ar gas": {"static": {"r²SCAN": 6.9, "r²SCAN+rVV10": 6.83, "PBEsol": 6.85, "RPBE": 7.01}, "with zero-point energies": {"r²SCAN": 6.94, "r²SCAN+rVV10": 6.87, "PBEsol": 6.89, "RPBE": 7.05}}}, "binding energy, eV": {"static": {"r²SCAN": 4.58, "r²SCAN+rVV10": 4.69, "PBEsol": 4.86, "RPBE": 4.37}, "with zero-point energies": {"r²SCAN": 4.59, "r²SCAN+rVV10": 4.7, "PBEsol": 4.87, "RPBE": 4.38}}, "agreement": "r²SCAN, r²SCAN+rVV10, PBEsol and RPBE put the static binding energy from 4.37 to 4.86 eV, a spread of 11% of r²SCAN's value.", "log₁₀ of the vacancies per host atom that would trap half of the guests": {"100 °C": {"r²SCAN": -62.4, "r²SCAN+rVV10": -63.9, "PBEsol": -66.1, "RPBE": -59.5}, "400 °C": {"r²SCAN": -34.7, "r²SCAN+rVV10": -35.6, "PBEsol": -36.9, "RPBE": -33.1}, "800 °C": {"r²SCAN": -21.9, "r²SCAN+rVV10": -22.4, "PBEsol": -23.2, "RPBE": -20.9}}, "in r²SCAN": {"form": "The guest is on a site of Si, 0.28 Å from its centre.", "guest's nearest atoms' distances, Å": {"Ti": [2.56, 2.56, 2.98, 2.98], "Si": [2.73, 2.73, 2.73, 2.73, 3.0, 3.0, 3.3, 3.3]}, "guest's Bader charge, e": -0.23, "guest's Bader volume, Å³": 15.2, "quanta of the guest's vibrations, meV": [19, 30, 30], "relaxation volume, Å³": 14.9, "strain energy of the fixed cell, eV": 0.06, "atoms around the guest (x y z from it, Å)": "Ti -1.85 1.76 0.00; Ti 1.85 1.76 0.00; Si 1.90 -0.31 1.93; Si 1.90 -0.31 -1.93; Si -1.90 -0.31 1.93; Si -1.90 -0.31 -1.93; Ti 0.00 -2.32 1.87; Ti 0.00 -2.32 -1.87; Si 0.00 2.40 -1.80; Si 0.00 2.40 1.80; Si -1.72 -2.82 0.00; Si 1.72 -2.82 0.00"}}, "at the Ti vacancy": {"lone vacancy's formation energy, eV": {"r²SCAN": 2.93, "r²SCAN+rVV10": 2.99, "PBEsol": 2.92, "RPBE": 2.6}, "solution energy, with the making of the vacancy, eV": {"from Ar gas": {"static": {"r²SCAN": 9.56, "r²SCAN+rVV10": 9.44, "PBEsol": 8.9, "RPBE": 9.15}, "with zero-point energies": {"r²SCAN": 9.61, "r²SCAN+rVV10": 9.49, "PBEsol": 8.96, "RPBE": 9.2}}}, "binding energy, eV": {"static": {"r²SCAN": 4.16, "r²SCAN+rVV10": 4.28, "PBEsol": 4.6, "RPBE": 4.13}, "with zero-point energies": {"r²SCAN": 4.16, "r²SCAN+rVV10": 4.28, "PBEsol": 4.6, "RPBE": 4.13}}, "agreement": "r²SCAN, r²SCAN+rVV10, PBEsol and RPBE put the static binding energy from 4.13 to 4.60 eV, a spread of 11% of r²SCAN's value.", "log₁₀ of the vacancies per host atom that would trap half of the guests": {"100 °C": {"r²SCAN": -56.2, "r²SCAN+rVV10": -57.8, "PBEsol": -62.2, "RPBE": -55.9}, "400 °C": {"r²SCAN": -31.1, "r²SCAN+rVV10": -32.0, "PBEsol": -34.5, "RPBE": -30.9}, "800 °C": {"r²SCAN": -19.5, "r²SCAN+rVV10": -20.0, "PBEsol": -21.6, "RPBE": -19.3}}, "in r²SCAN": {"form": "The guest is on a site of Ti, 0.07 Å from its centre.", "guest's nearest atoms' distances, Å": {"Si": [2.61, 2.61, 2.61, 2.61, 2.78, 2.78, 2.79, 2.79, 2.82, 2.82], "Ti": [3.29, 3.29]}, "guest's Bader charge, e": -0.32, "guest's Bader volume, Å³": 14.3, "quanta of the guest's vibrations, meV": [35, 35, 37], "relaxation volume, Å³": 15.7, "strain energy of the fixed cell, eV": 0.07, "atoms around the guest (x y z from it, Å)": "Si -1.80 0.57 -1.81; Si -1.80 0.57 1.81; Si 1.80 0.57 -1.81; Si 1.80 0.57 1.81; Si 0.00 -2.10 1.82; Si 0.00 -2.10 -1.82; Si 1.80 -2.13 0.00; Si -1.80 -2.13 0.00; Si -1.82 2.15 0.00; Si 1.82 2.15 0.00; Ti 0.00 2.75 -1.81; Ti 0.00 2.75 1.81"}}}, "notes_on_the_results": {"doubts": ["In the lowest interstitial at least one of the host's atoms has left its own site, which may take a high barrier. The values assume that such an atom stays near, though it may go off altogether and leave the guest with a vacancy.", "The fixed cell holds 0.28 eV of strain with the lowest interstitial, and in a larger one its energy would probably be lower by half of that or more."]}, "run_times": ["a perfect crystal, relaxed in r²SCAN in VASP, 4 runs (2 to 6 atoms): 74 to 1,802 s each on 32 vCPUs (AMD EPYC, Intel Xeon).", "a perfect crystal, relaxed in PBEsol in VASP, 3 runs (2 to 6 atoms): 35 to 1,110 s each on 32 vCPUs (AMD EPYC).", "a perfect crystal, relaxed in RPBE in VASP, 3 runs (2 to 6 atoms): 33 to 1,062 s each on 32 vCPUs (AMD EPYC, Intel Xeon).", "a perfect crystal, relaxed in r²SCAN+rVV10 in VASP, 3 runs (2 to 6 atoms): 77 to 1,292 s each on 32 vCPUs (AMD EPYC, Intel Xeon).", "a reference gas, relaxed in r²SCAN in VASP, with its vibrations (1 atoms): 55 s on 16 vCPUs (AMD EPYC).", "a reference gas, relaxed in PBEsol in VASP, with its vibrations (1 atoms): 25 s on 16 vCPUs (Intel Xeon).", "a reference gas, relaxed in RPBE in VASP, with its vibrations (1 atoms): 31 s on 16 vCPUs (AMD EPYC).", "a reference gas, relaxed in r²SCAN+rVV10 in VASP, with its vibrations (1 atoms): 80 s on 16 vCPUs (Intel Xeon).", "single points in r²SCAN and r²SCAN+rVV10 in VASP, with Bader charges by critic2, and r²SCAN's levels on the fine mesh, 11 runs (119 to 121 atoms): 3,893 to 8,638 s each on 32 vCPUs (AMD EPYC, Intel Xeon).", "a PBEsol single point in VASP, on the coarse mesh, 11 runs (119 to 121 atoms): 574 to 1,271 s each on 16 vCPUs (AMD EPYC, Intel Xeon).", "a RPBE single point in VASP, on the coarse mesh, 11 runs (119 to 121 atoms): 624 to 1,466 s each on 16 vCPUs (AMD EPYC, Intel Xeon).", "a search for forms and paths with the learned potential PET-OMat-S 1.0, which only proposes structures (121 atoms): 766 s on 8 vCPUs (AMD EPYC).", "a search for forms and paths with the learned potential PET-MAD-S 1.6, which only proposes structures (121 atoms): 993 s on 8 vCPUs (Intel Xeon).", "the choice of the next runs, with any further paths from the learned potential PET-OMat-S 1.0, 19 runs: 2 to 322 s each on 4 vCPUs (AMD EPYC, Intel Xeon).", "a r²SCAN single point in VASP, to screen a proposed structure, 133 runs (119 to 121 atoms): 472 to 1,479 s each on 16 vCPUs (AMD EPYC, Intel Xeon).", "a r²SCAN relaxation in VASP, with the guest's force constants, 9 runs (120 to 121 atoms): 2,555 to 4,712 s each on 32 vCPUs (AMD EPYC, Intel Xeon).", "a r²SCAN search for a saddle in VASP, with the guest's force constants and a descent to its ends, 10 runs (121 atoms): 1,570 to 15,314 s each on 32 vCPUs (AMD EPYC, Intel Xeon).", "a r²SCAN search for a saddle in VASP, from an elastic band, with the guest's force constants and a descent to its ends, 2 runs (121 atoms): 6,947 to 19,756 s each on 32 vCPUs (AMD EPYC, Intel Xeon).", "PBEsol single points in VASP, with and without spin, 4 runs (120 to 121 atoms): 1,409 to 2,630 s each on 16 vCPUs (AMD EPYC).", "a search for single sites' forms with the learned potential PET-MAD-S 1.6, which only proposes structures, 2 runs (119 atoms): 525 to 551 s each on 4 vCPUs (AMD EPYC).", "a search for single sites' forms with the learned potential PET-OMat-S 1.0, which only proposes structures, 2 runs (119 atoms): 313 to 382 s each on 4 vCPUs (AMD EPYC).", "a r²SCAN relaxation in VASP, 2 runs (119 atoms): 767 to 2,334 s each on 32 vCPUs (AMD EPYC, Intel Xeon).", "a search for the guest's forms at a vacancy with the learned potential PET-OMat-S 1.0, which only proposes structures, 4 runs (120 atoms): 110 to 252 s each on 8 vCPUs (AMD EPYC, Intel Xeon).", "a search for the guest's forms at a vacancy with the learned potential PET-MAD-S 1.6, which only proposes structures, 2 runs (120 atoms): 148 to 257 s each on 8 vCPUs (Intel Xeon)."]}